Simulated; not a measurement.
{"series": "Thermal ALD from Ni(CO)4 and AlH3(N(CH3)3)", "what_changes": "the film or its face", "about": "These values are gathered from the members' own records, and the series may have further members that aren't given here. A pair of members is compared in the methods that have both. The methods disagree on it if two put it in opposite orders, each by more than any stated margin, and it's otherwise too close to tell if one is within that margin. Signs are counted likewise. A percentage is null where the mean size is within the margin. Agreement between methods doesn't show that they're right.", "quantities": [{"quantity": "the lowest temperature at which the precursor by itself goes on depositing its metal, or a carbide, nitride, oxide or phosphide of it, in K", "methods_and_checks": ["Our own mean-field simulations of thermal ALD on one face of the film, every 25 °C from 50 to 650 °C, with rate constants from plane-wave DFT: rev-vdW-DF2's structures and vibrations, and each functional's single points. Doses are 10 Pa of the precursor for 2 s and 100 Pa of each co-reactant for 10 s. optB88-vdW is close kin to rev-vdW-DF2, and RPBE has no dispersion, which can give a molecule a false barrier to landing. The model has only the film's own surface and buries free carbon only where a quantity says so, so it can miss the decomposition that ends a real window. It assumes that by-products never return, so that an uphill cycle can run, that a dose of Si or B limits itself, and that just one layer of a compound film can react in a cycle, and mixes freely. It also assumes that H and a co-reactant's own species don't crowd the precursor's, though in DFT's layers they do. Many windows rest on that, so a note gives rev-vdW-DF2's value with shared crowding where it differs. Each cycle has its own list of steps, whose choice can change a carbon-bearing precursor's growth hundreds of times, and decide whether there is any. A full layer can jam, since a step's products need their whole size in it, which can give a false lack of growth. Growth can be very sensitive to those sizes: making one residue 7% smaller cut one cycle's a hundredfold, and giving fragments that differ only in H their own sizes, in place of one, moved some onsets by over 200 K, in several functionals alike. Growth counts as the film's where it's near its composition, the precursor doesn't go on depositing with its residues, and no one foreign solid stays favoured, with over one atom a nm² of its foreign elements on the face, through all the doses (in unlimited growth, the precursor's) of the last cycle, or of most of the last ones where they swing. One usually is after some dose, so a real film may be impure. Growth doesn't count as self-limited where a longer dose of the precursor, or of a co-reactant with Al or Zn, was found to raise the deposit steeply, to several layers. All four functionals put every checked deposition from a halide, a carbonyl or RuO4 too far uphill, by about half of its enthalpy's mean size, so a lack of growth, or etching, may be false even where they agree. This model missed our pass mark against published processes (70% of each outcome right, and temperatures within 50 K, better than guessing their median and 75% in order). So did an earlier version, whose cases guided its changes. It ran at its own doses, on flat faces, and is fitted to no case, but wasn't built blind to any. Growth counted, self-limited or not, at any temperature that the paper tried, unless one foreign solid stayed favoured. The figures are rev-vdW-DF2's. Its new cases are too few for a pass. Of 6 processes that grew the metal, it grew it in 3, but all of those are just old cases with one more dose. In 6 that grew an oxide or a nitride, it grew no metal, but nothing else either. For 7 precursors, its temperatures of decomposition were a mean 219 K from the published ones (42% of the absolute temperature; +162 K with its sign), or 120 K (23%; +40 K) if their carbon can become graphite, against 85 K for guessing their median. Many of the published ones are only upper bounds, and one is disputed. On the old cases, which are no test of the changes, it grew the metal in 19 of the 24 that did (RPBE in 4, and rev-vdW-DF2 in 2 if every adsorbate crowds every other), and wrongly in 3 of the 11 that didn't. It was off by 78 K (16%; +58 K) in 18 lowest reported temperatures of growth, against 47 K for guessing, and by 267 K (50%; +255 K) in 8 of decomposition, or 126 K (24%; +37 K) with graphite, against 86 K. Temperatures outside 50 to 650 °C count as those ends, and without graphite 9 of the 15 precursors didn't decompose below 650 °C. Most of the processes that grew the metal burn the ligands of Ru, Rh or Ir, and none confirms the model's growth from a chloride, or of a silicide or an aluminide. The model also missed our pass mark on published processes for Co, Cu, Ni, Pt, W and four nitrides, with no silicide or aluminide among them. They were listed beforehand, but the model was then changed after runs on closely related cycles, and a few weren't calculated. In rev-vdW-DF2 it grew the metal in 13 of 15 that did (7 if every adsorbate crowds every other, and 4 in RPBE), though two of those were only a Cu precursor's own decomposition. The count stayed at 13 until more of nitrogen's steps were added, which made it 14, but that came after these results had been seen, so the gain is no test. It grew the metal in just 2 of 12 more that had been set aside as poorer tests. It grew a conducting nitride in 2 of 10 that did, and only from 450 °C. Of 28 that gave an oxide, another nitride or nothing, it wrongly grew the conductor in 11 (4 with that crowding), and nothing in 14. With O₂ or O₃ as the only co-reactant, all 12 processes of Co, Cu, Ni and W really gave oxides, but it gave the metal in 7. It was off by a mean 122 K (23% of the absolute temperature; +89 K with its sign) in 11 lowest reported temperatures of growth, most of all on the nitrides, against 79 K for guessing their median. In 11 temperatures of decomposition, many only bounds and none on Cu or Ni, it was off by 264 K (51%; +264 K), or 135 K (26%; +84 K) with graphite, against 66 K. Those figures count as 650 °C the 2 that didn't grow below that, and the 7 that didn't decompose (1 with graphite)."], "members": [{"member": "NiAl(100)", "note": "With shared crowding, 398 K. Any metal from the precursor by itself grows at this compound face's rates, though it would soon cover the face, so such growth may be false. The precursor's carbon has no sink in the model's main runs, so any that stays shuts the face, and limits the growth by assumption. A lack of deposition by the precursor alone, or a window's upper end, is therefore no sign that it's stable. In the other limit, if its carbon can also become graphite with no barrier, which may be too easy, the precursor alone first goes on depositing at 125 °C in rev-vdW-DF2. Only bare C atoms and chains become graphite, so any other fragments can jam the face, and delay that by over 100 K. Near or below the simulated amounts of O*, DFT's layers rebuild the face or react, so their saturation is unsure, and a real face may go on reacting.", "rev-vdW-DF2": 373.0, "r²SCAN+rVV10": 423.0, "optB88-vdW": 373.0, "RPBE": 523.0}, {"member": "NiAl(110)", "note": "Perhaps lower in rev-vdW-DF2, optB88-vdW and RPBE. With shared crowding, 348 K. Any metal from the precursor by itself grows at this compound face's rates, though it would soon cover the face, so such growth may be false. The precursor's carbon has no sink in the model's main runs, so any that stays shuts the face, and limits the growth by assumption. A lack of deposition by the precursor alone, or a window's upper end, is therefore no sign that it's stable. In the other limit, if its carbon can also become graphite with no barrier, which may be too easy, the precursor alone first goes on depositing at 50 °C in rev-vdW-DF2. Only bare C atoms and chains become graphite, so any other fragments can jam the face, and delay that by over 100 K.", "rev-vdW-DF2": 323.0, "r²SCAN+rVV10": 348.0, "optB88-vdW": 323.0, "RPBE": 323.0}, {"member": "Ni₂Al₃(10-11)", "note": "No temperature can be given in RPBE. Perhaps lower in optB88-vdW. With shared crowding, 373 K. Any metal from the precursor by itself grows at this compound face's rates, though it would soon cover the face, so such growth may be false. The precursor's carbon has no sink in the model's main runs, so any that stays shuts the face, and limits the growth by assumption. A lack of deposition by the precursor alone, or a window's upper end, is therefore no sign that it's stable. In the other limit, if its carbon can also become graphite with no barrier, which may be too easy, the precursor alone first goes on depositing at 75 °C in rev-vdW-DF2. Only bare C atoms and chains become graphite, so any other fragments can jam the face, and delay that by over 100 K. Near or below the simulated amounts of O*, DFT's layers rebuild the face or react, so their saturation is unsure, and a real face may go on reacting.", "rev-vdW-DF2": 348.0, "r²SCAN+rVV10": 398.0, "optB88-vdW": 323.0}], "agreement": {"margin": 25.0, "all methods but RPBE": {"on_each_member's_sign": {"agree": 3, "disagree": 0}, "on_each_pair's_order": {"agree": 1, "disagree": 0, "too_close_to_tell": 2}}, "all methods": {"on_each_member's_sign": {"agree": 3, "disagree": 0}, "on_each_pair's_order": {"agree": 1, "disagree": 0, "too_close_to_tell": 2}}, "r²SCAN+rVV10 against rev-vdW-DF2": {"on_each_member's_sign": {"agree": 3, "disagree": 0}, "on_each_pair's_order": {"agree": 1, "disagree": 0, "too_close_to_tell": 2}, "mean_difference": 41.7, "mean_absolute_difference_as_percent_of_the_mean_size": 12.0, "mean_absolute_difference_in_changes_between_members_as_percent_of_their_mean_size": 50.0}, "optB88-vdW against rev-vdW-DF2": {"on_each_member's_sign": {"agree": 3, "disagree": 0}, "on_each_pair's_order": {"agree": 1, "disagree": 0, "too_close_to_tell": 2}, "mean_difference": -8.33, "mean_absolute_difference_as_percent_of_the_mean_size": 2.4, "mean_absolute_difference_in_changes_between_members_as_percent_of_their_mean_size": 50.0}, "RPBE against rev-vdW-DF2": {"on_each_member's_sign": {"agree": 2, "disagree": 0}, "on_each_pair's_order": {"agree": 1, "disagree": 0}, "mean_difference": 75.0, "mean_absolute_difference_as_percent_of_the_mean_size": 21.6, "mean_absolute_difference_in_changes_between_members_as_percent_of_their_mean_size": 300.0}}}, {"quantity": "the lowest temperature at which one dose of the precursor by itself leaves a C atom a nm² in broken ligands, in K", "methods_and_checks": ["Our own mean-field simulations of thermal ALD on one face of the film, every 25 °C from 50 to 650 °C, with rate constants from plane-wave DFT: rev-vdW-DF2's structures and vibrations, and each functional's single points. Doses are 10 Pa of the precursor for 2 s and 100 Pa of each co-reactant for 10 s. optB88-vdW is close kin to rev-vdW-DF2, and RPBE has no dispersion, which can give a molecule a false barrier to landing. The model has only the film's own surface and buries free carbon only where a quantity says so, so it can miss the decomposition that ends a real window. It assumes that by-products never return, so that an uphill cycle can run, that a dose of Si or B limits itself, and that just one layer of a compound film can react in a cycle, and mixes freely. It also assumes that H and a co-reactant's own species don't crowd the precursor's, though in DFT's layers they do. Many windows rest on that, so a note gives rev-vdW-DF2's value with shared crowding where it differs. Each cycle has its own list of steps, whose choice can change a carbon-bearing precursor's growth hundreds of times, and decide whether there is any. A full layer can jam, since a step's products need their whole size in it, which can give a false lack of growth. Growth can be very sensitive to those sizes: making one residue 7% smaller cut one cycle's a hundredfold, and giving fragments that differ only in H their own sizes, in place of one, moved some onsets by over 200 K, in several functionals alike. Growth counts as the film's where it's near its composition, the precursor doesn't go on depositing with its residues, and no one foreign solid stays favoured, with over one atom a nm² of its foreign elements on the face, through all the doses (in unlimited growth, the precursor's) of the last cycle, or of most of the last ones where they swing. One usually is after some dose, so a real film may be impure. Growth doesn't count as self-limited where a longer dose of the precursor, or of a co-reactant with Al or Zn, was found to raise the deposit steeply, to several layers. All four functionals put every checked deposition from a halide, a carbonyl or RuO4 too far uphill, by about half of its enthalpy's mean size, so a lack of growth, or etching, may be false even where they agree. This model missed our pass mark against published processes (70% of each outcome right, and temperatures within 50 K, better than guessing their median and 75% in order). So did an earlier version, whose cases guided its changes. It ran at its own doses, on flat faces, and is fitted to no case, but wasn't built blind to any. Growth counted, self-limited or not, at any temperature that the paper tried, unless one foreign solid stayed favoured. The figures are rev-vdW-DF2's. Its new cases are too few for a pass. Of 6 processes that grew the metal, it grew it in 3, but all of those are just old cases with one more dose. In 6 that grew an oxide or a nitride, it grew no metal, but nothing else either. For 7 precursors, its temperatures of decomposition were a mean 219 K from the published ones (42% of the absolute temperature; +162 K with its sign), or 120 K (23%; +40 K) if their carbon can become graphite, against 85 K for guessing their median. Many of the published ones are only upper bounds, and one is disputed. On the old cases, which are no test of the changes, it grew the metal in 19 of the 24 that did (RPBE in 4, and rev-vdW-DF2 in 2 if every adsorbate crowds every other), and wrongly in 3 of the 11 that didn't. It was off by 78 K (16%; +58 K) in 18 lowest reported temperatures of growth, against 47 K for guessing, and by 267 K (50%; +255 K) in 8 of decomposition, or 126 K (24%; +37 K) with graphite, against 86 K. Temperatures outside 50 to 650 °C count as those ends, and without graphite 9 of the 15 precursors didn't decompose below 650 °C. Most of the processes that grew the metal burn the ligands of Ru, Rh or Ir, and none confirms the model's growth from a chloride, or of a silicide or an aluminide. The model also missed our pass mark on published processes for Co, Cu, Ni, Pt, W and four nitrides, with no silicide or aluminide among them. They were listed beforehand, but the model was then changed after runs on closely related cycles, and a few weren't calculated. In rev-vdW-DF2 it grew the metal in 13 of 15 that did (7 if every adsorbate crowds every other, and 4 in RPBE), though two of those were only a Cu precursor's own decomposition. The count stayed at 13 until more of nitrogen's steps were added, which made it 14, but that came after these results had been seen, so the gain is no test. It grew the metal in just 2 of 12 more that had been set aside as poorer tests. It grew a conducting nitride in 2 of 10 that did, and only from 450 °C. Of 28 that gave an oxide, another nitride or nothing, it wrongly grew the conductor in 11 (4 with that crowding), and nothing in 14. With O₂ or O₃ as the only co-reactant, all 12 processes of Co, Cu, Ni and W really gave oxides, but it gave the metal in 7. It was off by a mean 122 K (23% of the absolute temperature; +89 K with its sign) in 11 lowest reported temperatures of growth, most of all on the nitrides, against 79 K for guessing their median. In 11 temperatures of decomposition, many only bounds and none on Cu or Ni, it was off by 264 K (51%; +264 K), or 135 K (26%; +84 K) with graphite, against 66 K. Those figures count as 650 °C the 2 that didn't grow below that, and the 7 that didn't decompose (1 with graphite)."], "members": [{"member": "NiAl(100)", "note": "Perhaps lower in rev-vdW-DF2, optB88-vdW and RPBE. Any metal from the precursor by itself grows at this compound face's rates, though it would soon cover the face, so such growth may be false. The precursor's carbon has no sink in the model's main runs, so any that stays shuts the face, and limits the growth by assumption. A lack of deposition by the precursor alone, or a window's upper end, is therefore no sign that it's stable. In the other limit, if its carbon can also become graphite with no barrier, which may be too easy, the precursor alone first goes on depositing at 125 °C in rev-vdW-DF2. Only bare C atoms and chains become graphite, so any other fragments can jam the face, and delay that by over 100 K. Near or below the simulated amounts of O*, DFT's layers rebuild the face or react, so their saturation is unsure, and a real face may go on reacting.", "rev-vdW-DF2": 323.0, "r²SCAN+rVV10": 373.0, "optB88-vdW": 323.0, "RPBE": 323.0}, {"member": "NiAl(110)", "note": "None up to 923 K in RPBE. With shared crowding, none. Any metal from the precursor by itself grows at this compound face's rates, though it would soon cover the face, so such growth may be false. The precursor's carbon has no sink in the model's main runs, so any that stays shuts the face, and limits the growth by assumption. A lack of deposition by the precursor alone, or a window's upper end, is therefore no sign that it's stable. In the other limit, if its carbon can also become graphite with no barrier, which may be too easy, the precursor alone first goes on depositing at 50 °C in rev-vdW-DF2. Only bare C atoms and chains become graphite, so any other fragments can jam the face, and delay that by over 100 K.", "rev-vdW-DF2": 748.0, "r²SCAN+rVV10": 673.0, "optB88-vdW": 823.0}, {"member": "Ni₂Al₃(10-11)", "note": "None up to 923 K in RPBE. Any metal from the precursor by itself grows at this compound face's rates, though it would soon cover the face, so such growth may be false. The precursor's carbon has no sink in the model's main runs, so any that stays shuts the face, and limits the growth by assumption. A lack of deposition by the precursor alone, or a window's upper end, is therefore no sign that it's stable. In the other limit, if its carbon can also become graphite with no barrier, which may be too easy, the precursor alone first goes on depositing at 75 °C in rev-vdW-DF2. Only bare C atoms and chains become graphite, so any other fragments can jam the face, and delay that by over 100 K. Near or below the simulated amounts of O*, DFT's layers rebuild the face or react, so their saturation is unsure, and a real face may go on reacting.", "rev-vdW-DF2": 398.0, "r²SCAN+rVV10": 473.0, "optB88-vdW": 348.0}], "agreement": {"margin": 25.0, "all methods but RPBE": {"on_each_member's_sign": {"agree": 3, "disagree": 0}, "on_each_pair's_order": {"agree": 2, "disagree": 0, "too_close_to_tell": 1}}, "all methods": {"on_each_member's_sign": {"agree": 3, "disagree": 0}, "on_each_pair's_order": {"agree": 2, "disagree": 0, "too_close_to_tell": 1}}, "r²SCAN+rVV10 against rev-vdW-DF2": {"on_each_member's_sign": {"agree": 3, "disagree": 0}, "on_each_pair's_order": {"agree": 3, "disagree": 0}, "mean_difference": 16.7, "mean_absolute_difference_as_percent_of_the_mean_size": 13.6, "mean_absolute_difference_in_changes_between_members_as_percent_of_their_mean_size": 35.3}, "optB88-vdW against rev-vdW-DF2": {"on_each_member's_sign": {"agree": 3, "disagree": 0}, "on_each_pair's_order": {"agree": 2, "disagree": 0, "too_close_to_tell": 1}, "mean_difference": 8.33, "mean_absolute_difference_as_percent_of_the_mean_size": 8.5, "mean_absolute_difference_in_changes_between_members_as_percent_of_their_mean_size": 29.4}}}, {"quantity": "the lowest temperature at which the precursor by itself goes on depositing if its carbon can also become graphite with no barrier, in K", "methods_and_checks": ["Our own mean-field simulations of thermal ALD on one face of the film, every 25 °C from 50 to 650 °C, with rate constants from plane-wave DFT: rev-vdW-DF2's structures and vibrations, and each functional's single points. Doses are 10 Pa of the precursor for 2 s and 100 Pa of each co-reactant for 10 s. optB88-vdW is close kin to rev-vdW-DF2, and RPBE has no dispersion, which can give a molecule a false barrier to landing. The model has only the film's own surface and buries free carbon only where a quantity says so, so it can miss the decomposition that ends a real window. It assumes that by-products never return, so that an uphill cycle can run, that a dose of Si or B limits itself, and that just one layer of a compound film can react in a cycle, and mixes freely. It also assumes that H and a co-reactant's own species don't crowd the precursor's, though in DFT's layers they do. Many windows rest on that, so a note gives rev-vdW-DF2's value with shared crowding where it differs. Each cycle has its own list of steps, whose choice can change a carbon-bearing precursor's growth hundreds of times, and decide whether there is any. A full layer can jam, since a step's products need their whole size in it, which can give a false lack of growth. Growth can be very sensitive to those sizes: making one residue 7% smaller cut one cycle's a hundredfold, and giving fragments that differ only in H their own sizes, in place of one, moved some onsets by over 200 K, in several functionals alike. Growth counts as the film's where it's near its composition, the precursor doesn't go on depositing with its residues, and no one foreign solid stays favoured, with over one atom a nm² of its foreign elements on the face, through all the doses (in unlimited growth, the precursor's) of the last cycle, or of most of the last ones where they swing. One usually is after some dose, so a real film may be impure. Growth doesn't count as self-limited where a longer dose of the precursor, or of a co-reactant with Al or Zn, was found to raise the deposit steeply, to several layers. All four functionals put every checked deposition from a halide, a carbonyl or RuO4 too far uphill, by about half of its enthalpy's mean size, so a lack of growth, or etching, may be false even where they agree. This model missed our pass mark against published processes (70% of each outcome right, and temperatures within 50 K, better than guessing their median and 75% in order). So did an earlier version, whose cases guided its changes. It ran at its own doses, on flat faces, and is fitted to no case, but wasn't built blind to any. Growth counted, self-limited or not, at any temperature that the paper tried, unless one foreign solid stayed favoured. The figures are rev-vdW-DF2's. Its new cases are too few for a pass. Of 6 processes that grew the metal, it grew it in 3, but all of those are just old cases with one more dose. In 6 that grew an oxide or a nitride, it grew no metal, but nothing else either. For 7 precursors, its temperatures of decomposition were a mean 219 K from the published ones (42% of the absolute temperature; +162 K with its sign), or 120 K (23%; +40 K) if their carbon can become graphite, against 85 K for guessing their median. Many of the published ones are only upper bounds, and one is disputed. On the old cases, which are no test of the changes, it grew the metal in 19 of the 24 that did (RPBE in 4, and rev-vdW-DF2 in 2 if every adsorbate crowds every other), and wrongly in 3 of the 11 that didn't. It was off by 78 K (16%; +58 K) in 18 lowest reported temperatures of growth, against 47 K for guessing, and by 267 K (50%; +255 K) in 8 of decomposition, or 126 K (24%; +37 K) with graphite, against 86 K. Temperatures outside 50 to 650 °C count as those ends, and without graphite 9 of the 15 precursors didn't decompose below 650 °C. Most of the processes that grew the metal burn the ligands of Ru, Rh or Ir, and none confirms the model's growth from a chloride, or of a silicide or an aluminide. The model also missed our pass mark on published processes for Co, Cu, Ni, Pt, W and four nitrides, with no silicide or aluminide among them. They were listed beforehand, but the model was then changed after runs on closely related cycles, and a few weren't calculated. In rev-vdW-DF2 it grew the metal in 13 of 15 that did (7 if every adsorbate crowds every other, and 4 in RPBE), though two of those were only a Cu precursor's own decomposition. The count stayed at 13 until more of nitrogen's steps were added, which made it 14, but that came after these results had been seen, so the gain is no test. It grew the metal in just 2 of 12 more that had been set aside as poorer tests. It grew a conducting nitride in 2 of 10 that did, and only from 450 °C. Of 28 that gave an oxide, another nitride or nothing, it wrongly grew the conductor in 11 (4 with that crowding), and nothing in 14. With O₂ or O₃ as the only co-reactant, all 12 processes of Co, Cu, Ni and W really gave oxides, but it gave the metal in 7. It was off by a mean 122 K (23% of the absolute temperature; +89 K with its sign) in 11 lowest reported temperatures of growth, most of all on the nitrides, against 79 K for guessing their median. In 11 temperatures of decomposition, many only bounds and none on Cu or Ni, it was off by 264 K (51%; +264 K), or 135 K (26%; +84 K) with graphite, against 66 K. Those figures count as 650 °C the 2 that didn't grow below that, and the 7 that didn't decompose (1 with graphite)."], "members": [{"member": "NiAl(100)", "note": "Any metal from the precursor by itself grows at this compound face's rates, though it would soon cover the face, so such growth may be false. The precursor's carbon has no sink in the model's main runs, so any that stays shuts the face, and limits the growth by assumption. A lack of deposition by the precursor alone, or a window's upper end, is therefore no sign that it's stable. In the other limit, if its carbon can also become graphite with no barrier, which may be too easy, the precursor alone first goes on depositing at 125 °C in rev-vdW-DF2. Only bare C atoms and chains become graphite, so any other fragments can jam the face, and delay that by over 100 K. Near or below the simulated amounts of O*, DFT's layers rebuild the face or react, so their saturation is unsure, and a real face may go on reacting.", "rev-vdW-DF2": 398.0, "r²SCAN+rVV10": 448.0, "optB88-vdW": 373.0, "RPBE": 598.0}, {"member": "NiAl(110)", "note": "Perhaps lower in rev-vdW-DF2, optB88-vdW and RPBE. With shared crowding, 348 K. Any metal from the precursor by itself grows at this compound face's rates, though it would soon cover the face, so such growth may be false. The precursor's carbon has no sink in the model's main runs, so any that stays shuts the face, and limits the growth by assumption. A lack of deposition by the precursor alone, or a window's upper end, is therefore no sign that it's stable. In the other limit, if its carbon can also become graphite with no barrier, which may be too easy, the precursor alone first goes on depositing at 50 °C in rev-vdW-DF2. Only bare C atoms and chains become graphite, so any other fragments can jam the face, and delay that by over 100 K.", "rev-vdW-DF2": 323.0, "r²SCAN+rVV10": 348.0, "optB88-vdW": 323.0, "RPBE": 323.0}, {"member": "Ni₂Al₃(10-11)", "note": "No temperature can be given in RPBE. Perhaps lower in optB88-vdW. With shared crowding, 373 K. Any metal from the precursor by itself grows at this compound face's rates, though it would soon cover the face, so such growth may be false. The precursor's carbon has no sink in the model's main runs, so any that stays shuts the face, and limits the growth by assumption. A lack of deposition by the precursor alone, or a window's upper end, is therefore no sign that it's stable. In the other limit, if its carbon can also become graphite with no barrier, which may be too easy, the precursor alone first goes on depositing at 75 °C in rev-vdW-DF2. Only bare C atoms and chains become graphite, so any other fragments can jam the face, and delay that by over 100 K. Near or below the simulated amounts of O*, DFT's layers rebuild the face or react, so their saturation is unsure, and a real face may go on reacting.", "rev-vdW-DF2": 348.0, "r²SCAN+rVV10": 423.0, "optB88-vdW": 323.0}], "agreement": {"margin": 25.0, "all methods but RPBE": {"on_each_member's_sign": {"agree": 3, "disagree": 0}, "on_each_pair's_order": {"agree": 1, "disagree": 0, "too_close_to_tell": 2}}, "all methods": {"on_each_member's_sign": {"agree": 3, "disagree": 0}, "on_each_pair's_order": {"agree": 1, "disagree": 0, "too_close_to_tell": 2}}, "r²SCAN+rVV10 against rev-vdW-DF2": {"on_each_member's_sign": {"agree": 3, "disagree": 0}, "on_each_pair's_order": {"agree": 1, "disagree": 0, "too_close_to_tell": 2}, "mean_difference": 50.0, "mean_absolute_difference_as_percent_of_the_mean_size": 14.0, "mean_absolute_difference_in_changes_between_members_as_percent_of_their_mean_size": 66.7}, "optB88-vdW against rev-vdW-DF2": {"on_each_member's_sign": {"agree": 3, "disagree": 0}, "on_each_pair's_order": {"agree": 2, "disagree": 0, "too_close_to_tell": 1}, "mean_difference": -16.7, "mean_absolute_difference_as_percent_of_the_mean_size": 4.7, "mean_absolute_difference_in_changes_between_members_as_percent_of_their_mean_size": 33.3}, "RPBE against rev-vdW-DF2": {"on_each_member's_sign": {"agree": 2, "disagree": 0}, "on_each_pair's_order": {"agree": 1, "disagree": 0}, "mean_difference": 100.0, "mean_absolute_difference_as_percent_of_the_mean_size": 27.7, "mean_absolute_difference_in_changes_between_members_as_percent_of_their_mean_size": 266.7}}}, {"quantity": "the width of the film's window of self-limited growth up to 400 °C, in K (25 for each temperature in it)", "methods_and_checks": ["Our own mean-field simulations of thermal ALD on one face of the film, every 25 °C from 50 to 650 °C, with rate constants from plane-wave DFT: rev-vdW-DF2's structures and vibrations, and each functional's single points. Doses are 10 Pa of the precursor for 2 s and 100 Pa of each co-reactant for 10 s. optB88-vdW is close kin to rev-vdW-DF2, and RPBE has no dispersion, which can give a molecule a false barrier to landing. The model has only the film's own surface and buries free carbon only where a quantity says so, so it can miss the decomposition that ends a real window. It assumes that by-products never return, so that an uphill cycle can run, that a dose of Si or B limits itself, and that just one layer of a compound film can react in a cycle, and mixes freely. It also assumes that H and a co-reactant's own species don't crowd the precursor's, though in DFT's layers they do. Many windows rest on that, so a note gives rev-vdW-DF2's value with shared crowding where it differs. Each cycle has its own list of steps, whose choice can change a carbon-bearing precursor's growth hundreds of times, and decide whether there is any. A full layer can jam, since a step's products need their whole size in it, which can give a false lack of growth. Growth can be very sensitive to those sizes: making one residue 7% smaller cut one cycle's a hundredfold, and giving fragments that differ only in H their own sizes, in place of one, moved some onsets by over 200 K, in several functionals alike. Growth counts as the film's where it's near its composition, the precursor doesn't go on depositing with its residues, and no one foreign solid stays favoured, with over one atom a nm² of its foreign elements on the face, through all the doses (in unlimited growth, the precursor's) of the last cycle, or of most of the last ones where they swing. One usually is after some dose, so a real film may be impure. Growth doesn't count as self-limited where a longer dose of the precursor, or of a co-reactant with Al or Zn, was found to raise the deposit steeply, to several layers. All four functionals put every checked deposition from a halide, a carbonyl or RuO4 too far uphill, by about half of its enthalpy's mean size, so a lack of growth, or etching, may be false even where they agree. This model missed our pass mark against published processes (70% of each outcome right, and temperatures within 50 K, better than guessing their median and 75% in order). So did an earlier version, whose cases guided its changes. It ran at its own doses, on flat faces, and is fitted to no case, but wasn't built blind to any. Growth counted, self-limited or not, at any temperature that the paper tried, unless one foreign solid stayed favoured. The figures are rev-vdW-DF2's. Its new cases are too few for a pass. Of 6 processes that grew the metal, it grew it in 3, but all of those are just old cases with one more dose. In 6 that grew an oxide or a nitride, it grew no metal, but nothing else either. For 7 precursors, its temperatures of decomposition were a mean 219 K from the published ones (42% of the absolute temperature; +162 K with its sign), or 120 K (23%; +40 K) if their carbon can become graphite, against 85 K for guessing their median. Many of the published ones are only upper bounds, and one is disputed. On the old cases, which are no test of the changes, it grew the metal in 19 of the 24 that did (RPBE in 4, and rev-vdW-DF2 in 2 if every adsorbate crowds every other), and wrongly in 3 of the 11 that didn't. It was off by 78 K (16%; +58 K) in 18 lowest reported temperatures of growth, against 47 K for guessing, and by 267 K (50%; +255 K) in 8 of decomposition, or 126 K (24%; +37 K) with graphite, against 86 K. Temperatures outside 50 to 650 °C count as those ends, and without graphite 9 of the 15 precursors didn't decompose below 650 °C. Most of the processes that grew the metal burn the ligands of Ru, Rh or Ir, and none confirms the model's growth from a chloride, or of a silicide or an aluminide. The model also missed our pass mark on published processes for Co, Cu, Ni, Pt, W and four nitrides, with no silicide or aluminide among them. They were listed beforehand, but the model was then changed after runs on closely related cycles, and a few weren't calculated. In rev-vdW-DF2 it grew the metal in 13 of 15 that did (7 if every adsorbate crowds every other, and 4 in RPBE), though two of those were only a Cu precursor's own decomposition. The count stayed at 13 until more of nitrogen's steps were added, which made it 14, but that came after these results had been seen, so the gain is no test. It grew the metal in just 2 of 12 more that had been set aside as poorer tests. It grew a conducting nitride in 2 of 10 that did, and only from 450 °C. Of 28 that gave an oxide, another nitride or nothing, it wrongly grew the conductor in 11 (4 with that crowding), and nothing in 14. With O₂ or O₃ as the only co-reactant, all 12 processes of Co, Cu, Ni and W really gave oxides, but it gave the metal in 7. It was off by a mean 122 K (23% of the absolute temperature; +89 K with its sign) in 11 lowest reported temperatures of growth, most of all on the nitrides, against 79 K for guessing their median. In 11 temperatures of decomposition, many only bounds and none on Cu or Ni, it was off by 264 K (51%; +264 K), or 135 K (26%; +84 K) with graphite, against 66 K. Those figures count as 650 °C the 2 that didn't grow below that, and the 7 that didn't decompose (1 with graphite)."], "members": [{"member": "NiAl(100)", "note": "Any metal from the precursor by itself grows at this compound face's rates, though it would soon cover the face, so such growth may be false. The precursor's carbon has no sink in the model's main runs, so any that stays shuts the face, and limits the growth by assumption. A lack of deposition by the precursor alone, or a window's upper end, is therefore no sign that it's stable. In the other limit, if its carbon can also become graphite with no barrier, which may be too easy, the precursor alone first goes on depositing at 125 °C in rev-vdW-DF2. Only bare C atoms and chains become graphite, so any other fragments can jam the face, and delay that by over 100 K. In rev-vdW-DF2 at 225 to 375 °C a dose converts or removes nearly all of the main solid in the one layer within reach, so with a deeper reach it might go on. Near or below the simulated amounts of O*, DFT's layers rebuild the face or react, so their saturation is unsure, and a real face may go on reacting.", "rev-vdW-DF2": 0.0, "r²SCAN+rVV10": 0.0, "optB88-vdW": 0.0, "RPBE": 0.0}, {"member": "NiAl(110)", "note": "Any metal from the precursor by itself grows at this compound face's rates, though it would soon cover the face, so such growth may be false. The precursor's carbon has no sink in the model's main runs, so any that stays shuts the face, and limits the growth by assumption. A lack of deposition by the precursor alone, or a window's upper end, is therefore no sign that it's stable. In the other limit, if its carbon can also become graphite with no barrier, which may be too easy, the precursor alone first goes on depositing at 50 °C in rev-vdW-DF2. Only bare C atoms and chains become graphite, so any other fragments can jam the face, and delay that by over 100 K. In rev-vdW-DF2 at 100 °C a dose converts or removes nearly all of the main solid in the one layer within reach, so with a deeper reach it might go on.", "rev-vdW-DF2": 0.0, "r²SCAN+rVV10": 0.0, "optB88-vdW": 0.0, "RPBE": 0.0}, {"member": "Ni₂Al₃(10-11)", "note": "Any metal from the precursor by itself grows at this compound face's rates, though it would soon cover the face, so such growth may be false. The precursor's carbon has no sink in the model's main runs, so any that stays shuts the face, and limits the growth by assumption. A lack of deposition by the precursor alone, or a window's upper end, is therefore no sign that it's stable. In the other limit, if its carbon can also become graphite with no barrier, which may be too easy, the precursor alone first goes on depositing at 75 °C in rev-vdW-DF2. Only bare C atoms and chains become graphite, so any other fragments can jam the face, and delay that by over 100 K. In rev-vdW-DF2 at 300 to 400 °C a dose converts or removes nearly all of the main solid in the one layer within reach, so with a deeper reach it might go on. Near or below the simulated amounts of O*, DFT's layers rebuild the face or react, so their saturation is unsure, and a real face may go on reacting.", "rev-vdW-DF2": 0.0, "r²SCAN+rVV10": 0.0, "optB88-vdW": 0.0, "RPBE": 0.0}], "agreement": {"margin": 25.0, "all methods but RPBE": {"on_each_member's_sign": {"agree": 0, "disagree": 0, "too_close_to_tell": 3}, "on_each_pair's_order": {"agree": 0, "disagree": 0, "too_close_to_tell": 3}}, "all methods": {"on_each_member's_sign": {"agree": 0, "disagree": 0, "too_close_to_tell": 3}, "on_each_pair's_order": {"agree": 0, "disagree": 0, "too_close_to_tell": 3}}, "r²SCAN+rVV10 against rev-vdW-DF2": {"on_each_member's_sign": {"agree": 0, "disagree": 0, "too_close_to_tell": 3}, "on_each_pair's_order": {"agree": 0, "disagree": 0, "too_close_to_tell": 3}, "mean_difference": 0.0, "mean_absolute_difference_as_percent_of_the_mean_size": null, "mean_absolute_difference_in_changes_between_members_as_percent_of_their_mean_size": null}, "optB88-vdW against rev-vdW-DF2": {"on_each_member's_sign": {"agree": 0, "disagree": 0, "too_close_to_tell": 3}, "on_each_pair's_order": {"agree": 0, "disagree": 0, "too_close_to_tell": 3}, "mean_difference": 0.0, "mean_absolute_difference_as_percent_of_the_mean_size": null, "mean_absolute_difference_in_changes_between_members_as_percent_of_their_mean_size": null}, "RPBE against rev-vdW-DF2": {"on_each_member's_sign": {"agree": 0, "disagree": 0, "too_close_to_tell": 3}, "on_each_pair's_order": {"agree": 0, "disagree": 0, "too_close_to_tell": 3}, "mean_difference": 0.0, "mean_absolute_difference_as_percent_of_the_mean_size": null, "mean_absolute_difference_in_changes_between_members_as_percent_of_their_mean_size": null}}}]}